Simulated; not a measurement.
{"formula": "FrF3", "space_group": "P2_12_12_1", "property": "orbital make-up of the electronic states", "method": {"name": "r²SCAN, with Löwdin's projections of the states", "program": "our DFT code", "known_error": "In our tests on 61 crystals, our DFT code and VASP agreed within 0.05 eV on a centre and 1 point on a share nine times in ten, but another choice of orbitals often changes a share by 10 to 60% of itself, and typically moves a centre by 0.1 eV, or by 0.3 for an early metal's d and 0.7 for a metal's p."}, "notes": ["Our DFT code projects the states on free atoms' orbitals, made orthogonal by Löwdin's method, and our own script averages over energy, so counts and shares are approximate.", "A shell's centre is the mean energy of the middle 80% of its filled states, over all its element's atoms, and its marks are the means around their 10% and 90% points. Its count includes its share of the bonds, so a formally empty shell has one too.", "What a shell has below the lowest energy that is counted, as in the 2s bands of N, O and F, is left out, so its count can be short.", "Energies are from the valence-band top, and states are counted down to −12 eV. A shell may have gaps between its marks, so its centre is a mean and needn't be a level. Weight in a distant band can pull a mark far out, and the centre too.", "The shares of the highest filled and the lowest empty state are means over any states that are degenerate with them. Those within 0.3 eV can differ, since a flatter band nearby can outweigh that state.", "The rest of the states lies in shells that aren't named, such as most elements' outer s, or in no orbital, as between the atoms. Most metals' empty p shells aren't projected on, so their neighbours' counts and shares take in part of that weight.", "The values leave out spin–orbit coupling.", "The remaining notes are on the crystal's structure and ground state.", "Nearly all the compounds of Fr from which the hull is built are copies of like elements' compounds, so a missing competing phase is likelier than usual.", "DFT overbinds the F₃⁻ ion. In our test of the free ion, F⁻ and F₂ bind by 1.03 eV in CCSD(T), but by 1.76 in r²SCAN and 1.24 in HSE06. So a crystal that holds it can seem more stable than it is, by about that difference for each ion. In our tests on three salts of Br₃⁻ and I₃⁻, which are measured from the solid halogens, r²SCAN and HSE06 differed by under 0.1 eV, against 0.6 to 0.7 for those of F₃⁻.", "The gap of a halide in r²SCAN is typically 25 to 35% too narrow, by our tests.", "With spin–orbit coupling a gap in r²SCAN is usually too narrow, so it needn't be nearer the real one than the gap without."], "values": {"filled_shells": {"F 2p": {"electrons_per_atom": 5.3, "centre_eV": -1.48, "lower_mark_eV": -4.5, "upper_mark_eV": -0.1}}, "shares_within_0.3_eV_of_the_valence_band_top_percent": {"F 2p": 96, "the rest": 4}, "shares_within_0.3_eV_of_the_conduction_band_bottom_percent": {"F 2p": 97, "the rest": 3}, "shares_of_the_highest_filled_state_percent": {"F 2p": 95, "the rest": 5}, "shares_of_the_lowest_empty_state_percent": {"F 2p": 95, "the rest": 5}}, "structure": {"cell": {"a": 4.7, "b": 7.401, "c": 10.452}, "sites": [["Fr", "4a", 0.0911, 0.0015, 0.3752], ["F", "4a", 0.0721, 0.7664, 0.6795], ["F", "4a", 0.074, 0.4223, 0.417], ["F", "4a", 0.1792, 0.4214, 0.8652]], "relaxed_in": "r²SCAN", "starting_structure": "a guess, made by putting other elements into another crystal's structure, with its cell estimated from like compounds, by learned potentials and a fit to DFT's volumes"}, "ground_state": {"method": "r²SCAN", "program": "our DFT code", "energy_above_hull_meV_per_atom": 0, "magnetic_order": "none"}, "notes_on_the_results": {"notes": ["The remaining notes are on the crystal's structure and ground state.", "The crystal's relaxation began in space group P2_1 with 16 atoms in the primitive cell, and ended within 0.03 Å of the higher symmetry of space group P2_12_12_1.", "Rough estimates put some other structures of this formula higher. They rest partly on a stored DFT result in our DFT code's r²SCAN, and partly on a structure that a learned potential relaxed, and DFT didn't."]}, "run_times": {"this_property": ["Our DFT code, r²SCAN single point with density of states (16 atoms, 72 k-points, 576-point k-mesh for the density of states): 2.4 min on 16 vCPUs (Intel Xeon)."]}}